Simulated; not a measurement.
{"material": "Im-3m Li(100) on Fm-3m Na₂Se(111)", "family": "metals on semiconductors and insulators", "design": {"substrate": "Na2Se", "film": "Li", "fit": 1}, "method": "One abrupt interface between two stoichiometric slabs in vacuum, at 0 K, with the film strained to the substrate. Indices are on the axes of each space group's standard setting. Each crystal was relaxed beforehand in r²SCAN+rVV10 in VASP. The learned potential PET-MAD ranked its faces and endings, and with D3 chose the arrangement, and but for magnetic metals and some other magnets set the film's thinning and inner displacements and each slab's far face, which DFT holds as they are. r²SCAN+rVV10 in our DFT code (PAW, 480 eV, dipole correction) relaxed up to 6 Å on each side of the interface, and the same atoms of each slab alone, for up to three pairs of endings. The values are those of the pair with the highest work of separation less the cost of its two cuts, which is the potential's less what the bare slabs gain in DFT. Band edges are those of the unstrained bulk crystals in HSE06, plus any spin–orbit shift from r²SCAN in VASP, lined up by the atoms' potentials in each slab's middle, and followed to the interface along any field there.", "check_against_measurements": {"summary": "The barriers were compared with published measurements on 249 pairs, whatever face was measured and with a pair's two barriers related by its measured gap, and were 0.45 eV off for electrons and 0.53 for holes (root mean square), with the largest misses on wide gaps. Their differences between two substrates under one metal beat predicting none, though for electrons only narrowly without the gaps of over 5 eV, but those between two metals on one substrate didn't: they were 0.44 eV off against 0.38, though 70% of those measured at 0.2 eV or more had the right sign. The works were compared with those of 62 pairs, mostly from liquid drops on ceramics or glass and then raised by 28% (the median by which the solid metals' calculated surface energies exceed their liquids' measured surface tensions), and were 0.76 J/m² too high on average, most of all on nitrides, SiC and diamond, and their differences were worse than predicting none (1.04 against 0.54 J/m²). The dipole is unchecked. Where two metals' barriers were calculated to differ by 0.65 eV or more, the measured difference was typically a third of that, so a ranking of metals is the calculation's, and may not hold in real contacts. The 25 electron barriers that were calculated at 0.6 eV or less, with 1.5 eV or more for holes, were 0.5 eV too low on average. About a fifth of the library was added after this comparison: most of its magnets, ordered alloys and semimetals, every crystal of over 24 atoms, and those with Pr, Nd or a noble gas. Eleven electron barriers with those metals, seven of them Cr's, were then 0.77 eV off, or 0.43 without Cr on BN, which was 2.2 eV too low. Three more were stopped unfinished.", "properties": {"electron barrier": {"bar": "missed, with an error in a change of substrate of 0.63 eV, against a bar of 0.40 and 1.31 for predicting no change", "least_change_taken_as_resolved": "0.65 eV"}, "hole barrier": {"bar": "missed, with an error in a change of substrate of 0.80 eV, against a bar of 0.40 and 1.71 for predicting no change", "least_change_taken_as_resolved": "0.8 eV"}}, "failed": {"a barrier's change between two metals on one substrate": "an error of 0.44 eV, against a bar of 0.40 and 0.38 for predicting no change", "work of separation": "an error in a change of 1.04 J/m², against a bar of 0.45 and 0.54 for predicting no change"}}, "known_limit": "Against measurements of liquid metals on crystals with a gap, this method's works of separation did worse than predicting no change. They are those of ideal, clean faces, and can be many times the measured ones, above all on diamond, SiC and nitrides. Our DFT code often warns that a k-mesh, which is shifted off Γ, lacks the crystal's symmetry. For 107 bulk crystals with that warning, the HSE06 gaps were within 0.1 eV of VASP's. Its effect on the slabs is untested.", "warnings": ["Nothing tests how far the two crystals would react in time, or whether this interface could be grown. Other faces, endings or oxygen contents can give very different values."], "caution": "Some of these results are doubtful; see the notes after them.", "substrate": {"formula": "Na2Se", "space_group": "Fm-3m", "lattice_lengths_A": [6.736, 6.736, 6.736], "face": "(111)", "cells_in_the_ending": 1, "outer_planes_before_relaxing": "Na, Se at 1.0 Å, Na at 1.9 Å", "on_the_relaxed_bare_face": "each element's outermost atom lies at a depth of 0.0 Å for Na and 0.8 Å for Se", "hse06_gap_eV": 2.95, "r2scan_rvv10_gap_without_spin_orbit_coupling_eV": 2.66, "spin_orbit_coupling_included": true, "bare_ionisation_energy_eV": 4.53, "bare_electron_affinity_eV": 1.58}, "film": {"formula": "Li", "space_group": "Im-3m", "lattice_lengths_A": [3.474, 3.474, 3.474], "face": "(100)", "cells_in_the_ending": 1, "outer_planes_before_relaxing": "Li, Li at 1.7 Å", "note": "The lattice lengths are the unstrained crystal's, and the bare levels the strained film's.", "bare_work_function_eV": 3.08}, "fit": "5 cells of Li(100) on 3 of Na₂Se(111), with [01-1] along [10-1], in 58.9 Å² and 80 atoms; the film is strained by +0.8% and −3.0% in the plane and +2.5% along its normal", "values": {"electron_barrier_eV": 0.08, "hole_barrier_eV": 2.87, "work_of_separation_J_per_m2": 0.42, "shortest_distance_across_A": 2.52, "interface_dipole_eV": 1.42}, "standard_errors": {"electron_barrier_eV": 0.2, "hole_barrier_eV": 0.2, "interface_dipole_eV": 0.2}, "definitions": {"electron_barrier_eV": "The substrate's conduction edge less the Fermi level.", "hole_barrier_eV": "The Fermi level less the substrate's valence edge.", "work_of_separation_J_per_m2": "The energy to part the interface into two relaxed slabs, with the film still strained.", "shortest_distance_across_A": "The shortest distance between an atom of the substrate and one of the film.", "interface_dipole_eV": "How far joining raises the film's levels against the substrate's, from where a common vacuum level puts them.", "standard_errors": "Rough allowances for tied endings, a field in a slab, charge in r²SCAN's bands or a semimetal's gap on the k-mesh. They aren't statistical, and leave out the method's own error."}, "search": ["the learned potential PET-MAD, with D3's dispersion, relaxed 32 placings, and has a work of separation of 0.55 J/m² for this one", "Na₂Se ends, before relaxing and in one cell of its face, in Na, Se at 1.0 Å, Na at 1.9 Å"], "other_endings": [], "bonding": "shortest distance across 2.52 Å (Li–Se, the film's atom first); contacts within 1.17 times their covalent radii and 0.7 Å of both atoms' shortest: Li–Se 5.1 per nm² at 2.52–2.61 Å, Li–Na 11.9 per nm² at 2.99–3.18 Å", "structure": {"cell_A": [[4.763, 0.0, 0.0], [-2.381, 12.374, 0.0], [0.0, 0.0, 44.8]], "symbols": "Na Se Na Na Se Na Na Se Na Na Se Na Na Se Na Na Se Na Na Se Na Na Se Na Na Se Na Na Se Na Na Se Na Na Se Na Na Se Na Na Se Na Na Se Na Li Li Li Li Li Li Li Li Li Li Li Li Li Li Li Li Li Li Li Li Li Li Li Li Li Li Li Li Li Li Li Li Li Li Li", "substrate_atoms": 45, "positions_from_the_learned_potential_A": [[2.39, 1.38, 7.29], [0.01, 2.75, 8.16], [0.01, 0.01, 9.18], [-0.01, 2.75, 11.11], [0.0, 0.0, 12.09], [2.38, 1.37, 13.06], [0.0, 0.0, 15.0], [2.38, 1.37, 15.97], [0.0, 2.75, 16.95], [2.38, 1.37, 18.89], [-0.0, 2.75, 19.86], [2.38, 12.37, 20.78], [-0.01, 2.72, 22.73], [2.38, 12.34, 23.79], [2.38, 1.42, 24.71], [0.0, 5.5, 7.29], [2.39, 6.88, 8.16], [2.39, 4.13, 9.18], [2.38, 6.87, 11.11], [2.38, 4.12, 12.09], [0.0, 5.5, 13.06], [2.38, 4.12, 15.0], [0.0, 5.5, 15.97], [2.38, 6.87, 16.95], [0.0, 5.5, 18.89], [2.38, 6.87, 19.86], [2.38, 4.13, 20.77], [2.38, 6.89, 22.7], [2.37, 4.15, 23.75], [-0.01, 5.5, 24.56], [2.39, 9.63, 7.29], [0.01, 11.0, 8.16], [0.01, 8.26, 9.18], [-0.01, 11.0, 11.11], [0.0, 8.25, 12.09], [2.38, 9.62, 13.06], [0.0, 8.25, 15.0], [2.38, 9.62, 15.97], [0.0, 11.0, 16.95], [2.38, 9.62, 18.89], [0.0, 11.0, 19.86], [-0.0, 8.25, 20.75], [0.0, 11.0, 22.74], [-0.0, 8.24, 23.74], [2.38, 9.55, 24.71], [2.39, 10.59, 37.51], [0.01, 10.58, 35.62], [2.4, 10.58, 33.89], [0.02, 10.57, 32.16], [2.39, 10.39, 30.28], [0.0, 10.5, 28.28], [2.39, 12.09, 26.28], [0.01, 3.16, 37.51], [2.4, 3.16, 35.62], [0.02, 3.15, 33.89], [2.4, 3.15, 32.16], [0.01, 3.19, 30.49], [2.39, 3.47, 28.94], [0.01, 2.85, 27.2], [2.39, 0.69, 37.51], [0.01, 0.68, 35.62], [2.4, 0.68, 33.89], [0.02, 0.68, 32.16], [2.4, 0.62, 30.65], [0.02, 0.58, 29.09], [2.4, 1.02, 27.79], [0.01, 8.11, 37.51], [2.4, 8.11, 35.62], [0.02, 8.1, 33.89], [2.4, 8.1, 32.16], [0.01, 8.12, 30.25], [2.38, 7.92, 28.24], [-0.01, 8.04, 26.25], [2.39, 5.64, 37.51], [0.01, 5.63, 35.62], [2.4, 5.63, 33.89], [0.02, 5.62, 32.16], [2.39, 5.81, 30.44], [0.0, 5.66, 28.39], [2.37, 4.71, 26.28]], "relaxed_positions_A": [[2.39, 1.38, 7.29], [0.01, 2.75, 8.16], [0.01, 0.01, 9.18], [-0.01, 2.75, 11.11], [0.0, 0.0, 12.09], [2.38, 1.37, 13.06], [0.0, 0.0, 15.0], [2.38, 1.37, 15.97], [0.0, 2.75, 16.95], [2.38, 1.37, 18.89], [0.0, 2.75, 19.86], [2.38, 12.36, 20.83], [0.0, 2.73, 22.77], [2.38, 12.35, 23.74], [2.38, 1.45, 24.75], [0.0, 5.5, 7.29], [2.39, 6.88, 8.16], [2.39, 4.13, 9.18], [2.38, 6.87, 11.11], [2.38, 4.12, 12.09], [0.0, 5.5, 13.06], [2.38, 4.12, 15.0], [0.0, 5.5, 15.97], [2.38, 6.87, 16.95], [0.0, 5.5, 18.89], [2.38, 6.87, 19.86], [2.38, 4.13, 20.81], [2.38, 6.9, 22.75], [2.38, 4.16, 23.71], [0.0, 5.49, 24.6], [2.39, 9.63, 7.29], [0.01, 11.0, 8.16], [0.01, 8.26, 9.18], [-0.01, 11.0, 11.11], [0.0, 8.25, 12.09], [2.38, 9.62, 13.06], [0.0, 8.25, 15.0], [2.38, 9.62, 15.97], [0.0, 11.0, 16.95], [2.38, 9.62, 18.89], [0.0, 11.0, 19.86], [-0.0, 8.26, 20.81], [0.0, 11.0, 22.8], [-0.0, 8.25, 23.73], [2.38, 9.56, 24.79], [2.38, 10.59, 37.78], [0.0, 10.58, 35.89], [2.39, 10.58, 34.16], [0.01, 10.58, 32.44], [2.39, 10.32, 30.4], [0.01, 10.47, 28.27], [2.39, 12.17, 26.25], [0.0, 3.16, 37.78], [2.39, 3.16, 35.89], [0.01, 3.16, 34.16], [2.39, 3.15, 32.44], [0.01, 3.18, 30.59], [2.39, 3.53, 28.99], [0.01, 2.84, 27.28], [2.38, 0.69, 37.78], [0.0, 0.69, 35.89], [2.39, 0.68, 34.16], [0.01, 0.68, 32.44], [2.39, 0.63, 30.75], [0.01, 0.49, 29.12], [2.39, 1.05, 27.81], [0.0, 8.11, 37.78], [2.39, 8.11, 35.89], [0.01, 8.1, 34.16], [2.39, 8.1, 32.44], [0.01, 8.1, 30.37], [2.39, 7.92, 28.25], [0.0, 8.04, 26.25], [2.38, 5.64, 37.78], [0.0, 5.63, 35.89], [2.39, 5.63, 34.16], [0.01, 5.63, 32.44], [2.39, 5.86, 30.58], [0.0, 5.71, 28.39], [2.38, 4.63, 26.28]], "largest_force_eV_per_A": 0.017}, "notes_on_the_results": {"warnings": ["The Fermi level has reached r²SCAN's own conduction band, whose carriers hold it back, so the barriers are less sure. The edges are read just behind the relaxed atoms.", "The joined cell has rearranged, moving an atom of Li in Li by 1.8 Å, and another search could end elsewhere."]}, "run_times": ["structure search with the learned potential PET-MAD and D3 (80 atoms): 101 s on 16 vCPUs (AMD EPYC).", "r²SCAN+rVV10 potentials and edges of a bulk crystal in our DFT code (3 atoms): 4 s on 16 vCPUs (AMD EPYC).", "HSE06 band edges of a bulk crystal in our DFT code (3 atoms): 5 s on 16 vCPUs (AMD EPYC).", "r²SCAN+rVV10 relaxation of a slab in our DFT code, 2 runs (45 to 80 atoms): 34 to 155 s each on 16 vCPUs (Intel Xeon).", "r²SCAN+rVV10 single point of a slab in our DFT code, 2 runs (45 to 80 atoms): 127 to 147 s each on 16 vCPUs (Intel Xeon).", "r²SCAN+rVV10 relaxation of a slab in our DFT code (35 atoms): 78 s on 16 vCPUs (Intel Xeon).", "r²SCAN+rVV10 single point of a slab in our DFT code (35 atoms): 78 s on 16 vCPUs (Intel Xeon)."]}